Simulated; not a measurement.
{"formula": "La4Pd3Au5", "space_group": "Pm", "property": "plasma frequency and Fermi velocity", "method": {"name": "r²SCAN", "program": "The DFT code and BoltzTraP2 26.3.1", "known_error": "In our tests on 28 metals, its plasma frequencies missed the measured ones by 13% in the median and were mostly too high, most of all in the magnets Fe and FeSn, at 1.7 and 2.6 times the measured."}, "notes": ["BoltzTraP2 interpolated the bands from 544 irreducible k-points. The sums over the Fermi surface are at 300 K, without spin–orbit coupling. The plasma frequency is Drude's, unscreened. All electrons are taken to have one mean free path λ, which isn't calculated. Correlations that make electrons heavier are left out."], "caution": "The crystal's structure or ground state is in some doubt; see the notes after the results.", "values": {"plasma_frequency_eV": 3.2, "rms_fermi_velocity_1e5_m_per_s": 4.22, "resistivity_times_mean_free_path_1e-16_ohm_m2": 21.8, "lowest_plasma_frequency_eV": 2.92, "highest_plasma_frequency_eV": 3.4, "resistivity_times_mean_free_path_along_best_axis_1e-16_ohm_m2": 18.7, "resistivity_times_mean_free_path_along_worst_axis_1e-16_ohm_m2": 26.1}, "structure": {"cell": {"a": 7.457, "b": 4.208, "c": 8.764, "beta": 89.73}, "sites": [["La", "1a", 0, 0, 0], ["La", "1a", 0.4888, 0, 0.1049], ["La", "1b", 0.1084, 0.5, 0.6067], ["La", "1b", 0.6053, 0.5, 0.5123], ["Pd", "1a", 0.3143, 0, 0.4251], ["Pd", "1a", 0.8146, 0, 0.689], ["Pd", "1b", 0.2882, 0.5, 0.9232], ["Au", "1a", 0.4107, 0, 0.7362], ["Au", "1a", 0.9182, 0, 0.381], ["Au", "1b", 0.195, 0.5, 0.2351], ["Au", "1b", 0.6898, 0.5, 0.8743], ["Au", "1b", 0.7873, 0.5, 0.1923]], "relaxed_in": "r²SCAN", "starting_structure": "a guess, made by putting other elements into another crystal's structure, and relaxing or resizing it with learned potentials"}, "ground_state": {"method": "r²SCAN", "program": "dft", "energy_above_hull_meV_per_atom": 15, "magnetic_order": "none"}, "notes_on_the_results": {"notes": ["The plasma frequency is 3.40 eV along b, 3.25 at 18° from [101] and 2.92 at 22° from the normal to the bc plane, with a root mean square of 3.20. On their own k-mesh, these sums have 0.50 states per eV and atom at the Fermi level.", "The resistivity times λ is 18.7 × 10⁻¹⁶ Ω m² along b, 21.9 at 10° from [101] and 26.1 at 19° from [10−1], with a harmonic mean of 21.8.", "The remaining notes are on the crystal's structure and ground state.", "The crystal's relaxation moved far from the starting structure."]}, "run_times": {"this_property": ["r²SCAN single point with band energies, 5 runs (12 atoms, 168 k-points): from 32 s (bands at 80 k-points) to 85 s (bands at 320 k-points) on 16 vCPUs (AMD EPYC), summing to 5.0 min.", "BoltzTraP2, band interpolation and Boltzmann transport, 3 runs (12 atoms, 7 bands): from 3 s (80 irreducible k-points) to 4 s (544 irreducible k-points) on 4 vCPUs (AMD EPYC), summing to 10 s.", "Together these used 80 vCPU-minutes."]}}